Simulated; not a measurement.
{"series": "Ta clusters on Pt(111)", "what_changes": "the number of atoms", "about": "These values are gathered from the members' own records, and the series may have further members that aren't given here. A pair of members is compared in the methods that have both. The methods disagree on it if two put it in opposite orders, each by more than any stated margin, and it's otherwise too close to tell if one is within that margin. Signs are counted likewise. A percentage is null where the mean size is within the margin. Agreement between methods doesn't show that they're right.", "quantities": [{"quantity": "binding of the last atom, against a lone adatom, in eV", "methods_and_checks": ["Slab DFT in our DFT code, on the lowest flat and heaped clusters that a search with learned potentials and DFT found. Each semilocal method relaxed those, and any hybrid's or VASP's values are single points. A positive binding is a gain. One that breaks or much stretches a bond of the slab counts as reacted, and is used only where no other was found, or where most clusters react. A cluster is heaped if an atom sits on top of others, or stands over 1.2 Å above one and clearly further from the slab, so an upright one counts. Any other is called flat, and can be tilted, puckered or even three-dimensional. Either may be a saddle. This method missed our own marks against measurements. In r²SCAN+rVV10, dimers' binding on metals had a median error of 47% (0.09 eV; always guessing the measured median gives 34%), too strong in 6 of 14, with the right sign in 10 of 11 changes over 0.1 eV. Lone atoms' binding, nearly all on metals, had a median error of 26% (0.53 eV; always guessing the measured median gives 15%), too strong in 21 of 26, with the right sign in 48 of 62 changes over 0.1 eV. Whether the flat cluster of six is the lower gave the observed wetting in 50 of 59 pairs, and wrongly said 'wets' in 9 and 'does not wet' in 0, while guessing that metals alone are wetted gets 50. No nitride, silica or passivated face was among these. The search can miss a form's lowest cluster, and the slab, its mesh or a sheet's cell can be too small. A search of twice the effort from another seed, on 25 random pairs whose surface mostly stays intact, ended over 0.1 eV lower for 8 of 129 structures and as much higher for 1 (by at most 1.2 eV, or 11% of that one's binding against free atoms). It found 6 forms that the first hadn't, and missed 3. With a denser mesh (and a metal one layer thicker) or a wider sheet, the binding per atom of 12 clusters of four against free atoms moved by at most 0.09 eV (2%). Heaped less flat moved by at most 0.11 eV (10% of its mean size), but for one case whose new search missed the lowest heap, by 2.0 eV."], "members": [{"member": "2 atoms", "note": "Its own record lists doubts.", "r²SCAN+rVV10": -0.96, "RPBE": -0.94, "PBEsol": -0.85}, {"member": "3 atoms", "note": "A reacted structure lies 4.0 eV lower in r²SCAN+rVV10. Its own record lists doubts.", "r²SCAN+rVV10": -0.66, "RPBE": -0.76, "PBEsol": -0.5}, {"member": "4 atoms", "note": "A reacted structure lies 3.6 eV lower in r²SCAN+rVV10. Its own record lists doubts.", "r²SCAN+rVV10": -0.42, "RPBE": -0.36, "PBEsol": -0.16}, {"member": "5 atoms", "note": "A reacted structure lies 3.6 eV lower in r²SCAN+rVV10. Its own record lists doubts.", "r²SCAN+rVV10": -0.36, "RPBE": -0.44, "PBEsol": -0.23}, {"member": "6 atoms", "note": "A reacted structure lies 3.1 eV lower in r²SCAN+rVV10. Its own record lists doubts.", "r²SCAN+rVV10": -0.46, "RPBE": -0.47, "PBEsol": -0.34}], "agreement": {"margin": 0.05, "all methods": {"on_each_member's_sign": {"agree": 5, "disagree": 0}, "on_each_pair's_order": {"agree": 7, "disagree": 1, "too_close_to_tell": 2}}, "RPBE against r²SCAN+rVV10": {"on_each_member's_sign": {"agree": 5, "disagree": 0}, "on_each_pair's_order": {"agree": 7, "disagree": 1, "too_close_to_tell": 2}, "mean_difference": -0.022, "mean_absolute_difference_as_percent_of_the_mean_size": 9.4, "mean_absolute_difference_in_changes_between_members_as_percent_of_their_mean_size": 29.2}, "PBEsol against r²SCAN+rVV10": {"on_each_member's_sign": {"agree": 5, "disagree": 0}, "on_each_pair's_order": {"agree": 8, "disagree": 1, "too_close_to_tell": 1}, "mean_difference": 0.156, "mean_absolute_difference_as_percent_of_the_mean_size": 27.3, "mean_absolute_difference_in_changes_between_members_as_percent_of_their_mean_size": 23.6}}}, {"quantity": "energy per atom over the bulk metal, in eV", "methods_and_checks": ["Slab DFT in our DFT code, on the lowest flat and heaped clusters that a search with learned potentials and DFT found. Each semilocal method relaxed those, and any hybrid's or VASP's values are single points. A positive binding is a gain. One that breaks or much stretches a bond of the slab counts as reacted, and is used only where no other was found, or where most clusters react. A cluster is heaped if an atom sits on top of others, or stands over 1.2 Å above one and clearly further from the slab, so an upright one counts. Any other is called flat, and can be tilted, puckered or even three-dimensional. Either may be a saddle. This method missed our own marks against measurements. In r²SCAN+rVV10, dimers' binding on metals had a median error of 47% (0.09 eV; always guessing the measured median gives 34%), too strong in 6 of 14, with the right sign in 10 of 11 changes over 0.1 eV. Lone atoms' binding, nearly all on metals, had a median error of 26% (0.53 eV; always guessing the measured median gives 15%), too strong in 21 of 26, with the right sign in 48 of 62 changes over 0.1 eV. Whether the flat cluster of six is the lower gave the observed wetting in 50 of 59 pairs, and wrongly said 'wets' in 9 and 'does not wet' in 0, while guessing that metals alone are wetted gets 50. No nitride, silica or passivated face was among these. The search can miss a form's lowest cluster, and the slab, its mesh or a sheet's cell can be too small. A search of twice the effort from another seed, on 25 random pairs whose surface mostly stays intact, ended over 0.1 eV lower for 8 of 129 structures and as much higher for 1 (by at most 1.2 eV, or 11% of that one's binding against free atoms). It found 6 forms that the first hadn't, and missed 3. With a denser mesh (and a metal one layer thicker) or a wider sheet, the binding per atom of 12 clusters of four against free atoms moved by at most 0.09 eV (2%). Heaped less flat moved by at most 0.11 eV (10% of its mean size), but for one case whose new search missed the lowest heap, by 2.0 eV."], "members": [{"member": "2 atoms", "note": "Its own record lists doubts.", "r²SCAN+rVV10": 0.47, "RPBE": 0.49, "PBEsol": 0.64}, {"member": "3 atoms", "note": "A reacted structure lies 4.0 eV lower in r²SCAN+rVV10. Its own record lists doubts.", "r²SCAN+rVV10": 0.53, "RPBE": 0.58, "PBEsol": 0.66}, {"member": "4 atoms", "note": "A reacted structure lies 3.6 eV lower in r²SCAN+rVV10. Its own record lists doubts.", "r²SCAN+rVV10": 0.5, "RPBE": 0.53, "PBEsol": 0.59}, {"member": "5 atoms", "note": "A reacted structure lies 3.6 eV lower in r²SCAN+rVV10. Its own record lists doubts.", "r²SCAN+rVV10": 0.47, "RPBE": 0.52, "PBEsol": 0.56}, {"member": "6 atoms", "note": "A reacted structure lies 3.1 eV lower in r²SCAN+rVV10. Its own record lists doubts.", "r²SCAN+rVV10": 0.47, "RPBE": 0.51, "PBEsol": 0.56}], "agreement": {"margin": 0.04, "all methods": {"on_each_member's_sign": {"agree": 5, "disagree": 0}, "on_each_pair's_order": {"agree": 2, "disagree": 0, "too_close_to_tell": 8}}, "RPBE against r²SCAN+rVV10": {"on_each_member's_sign": {"agree": 5, "disagree": 0}, "on_each_pair's_order": {"agree": 3, "disagree": 0, "too_close_to_tell": 7}, "mean_difference": 0.038, "mean_absolute_difference_as_percent_of_the_mean_size": 7.8, "mean_absolute_difference_in_changes_between_members_as_percent_of_their_mean_size": null}, "PBEsol against r²SCAN+rVV10": {"on_each_member's_sign": {"agree": 5, "disagree": 0}, "on_each_pair's_order": {"agree": 2, "disagree": 0, "too_close_to_tell": 8}, "mean_difference": 0.114, "mean_absolute_difference_as_percent_of_the_mean_size": 23.4, "mean_absolute_difference_in_changes_between_members_as_percent_of_their_mean_size": null}}}, {"quantity": "heaped less flat, for the whole cluster (positive if flat is lower), in eV", "methods_and_checks": ["Slab DFT in our DFT code, on the lowest flat and heaped clusters that a search with learned potentials and DFT found. Each semilocal method relaxed those, and any hybrid's or VASP's values are single points. A positive binding is a gain. One that breaks or much stretches a bond of the slab counts as reacted, and is used only where no other was found, or where most clusters react. A cluster is heaped if an atom sits on top of others, or stands over 1.2 Å above one and clearly further from the slab, so an upright one counts. Any other is called flat, and can be tilted, puckered or even three-dimensional. Either may be a saddle. This method missed our own marks against measurements. In r²SCAN+rVV10, dimers' binding on metals had a median error of 47% (0.09 eV; always guessing the measured median gives 34%), too strong in 6 of 14, with the right sign in 10 of 11 changes over 0.1 eV. Lone atoms' binding, nearly all on metals, had a median error of 26% (0.53 eV; always guessing the measured median gives 15%), too strong in 21 of 26, with the right sign in 48 of 62 changes over 0.1 eV. Whether the flat cluster of six is the lower gave the observed wetting in 50 of 59 pairs, and wrongly said 'wets' in 9 and 'does not wet' in 0, while guessing that metals alone are wetted gets 50. No nitride, silica or passivated face was among these. The search can miss a form's lowest cluster, and the slab, its mesh or a sheet's cell can be too small. A search of twice the effort from another seed, on 25 random pairs whose surface mostly stays intact, ended over 0.1 eV lower for 8 of 129 structures and as much higher for 1 (by at most 1.2 eV, or 11% of that one's binding against free atoms). It found 6 forms that the first hadn't, and missed 3. With a denser mesh (and a metal one layer thicker) or a wider sheet, the binding per atom of 12 clusters of four against free atoms moved by at most 0.09 eV (2%). Heaped less flat moved by at most 0.11 eV (10% of its mean size), but for one case whose new search missed the lowest heap, by 2.0 eV."], "members": [{"member": "4 atoms", "note": "A reacted structure lies 3.6 eV lower in r²SCAN+rVV10. Its own record lists doubts.", "r²SCAN+rVV10": 1.13, "RPBE": 0.85, "PBEsol": 1.23}, {"member": "5 atoms", "note": "A reacted structure lies 3.6 eV lower in r²SCAN+rVV10. Its own record lists doubts.", "r²SCAN+rVV10": 0.68, "RPBE": 0.38, "PBEsol": 0.78}, {"member": "6 atoms", "note": "A reacted structure lies 3.1 eV lower in r²SCAN+rVV10. Its own record lists doubts.", "r²SCAN+rVV10": 0.4, "RPBE": 0.29, "PBEsol": 0.37}], "agreement": {"margin": 0.05, "all methods": {"on_each_member's_sign": {"agree": 3, "disagree": 0}, "on_each_pair's_order": {"agree": 3, "disagree": 0}}, "RPBE against r²SCAN+rVV10": {"on_each_member's_sign": {"agree": 3, "disagree": 0}, "on_each_pair's_order": {"agree": 3, "disagree": 0}, "mean_difference": -0.23, "mean_absolute_difference_as_percent_of_the_mean_size": 31.2, "mean_absolute_difference_in_changes_between_members_as_percent_of_their_mean_size": 26.0}, "PBEsol against r²SCAN+rVV10": {"on_each_member's_sign": {"agree": 3, "disagree": 0}, "on_each_pair's_order": {"agree": 3, "disagree": 0}, "mean_difference": 0.0567, "mean_absolute_difference_as_percent_of_the_mean_size": 10.4, "mean_absolute_difference_in_changes_between_members_as_percent_of_their_mean_size": 17.8}}}]}